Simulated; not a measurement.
{"material": "P6₃/mmc BN(0001) on P-3m1 GeSb₄Te₇(0001)", "family": "junctions of semiconductors and insulators", "design": {"substrate": "GeSb4Te7", "film": "BN", "fit": 1}, "method": "Our DFT code. r²SCAN+rVV10 with PAW at 480 eV and a dipole correction, on two stoichiometric slabs that meet at one interface, in vacuum. A metal's slab is about 12 Å thick, and another's about 18 to 22 Å, or less in the densest crystals. The learned potential PET-MAD, with D3, thins the strained film, relaxes each slab's far face, and searches the placings of a few stored endings. It moves a magnetic metal, and some other magnets, only as a whole, and those thin as a usual metal does. For up to three pairs of endings, DFT then relaxes up to 6 Å on each side of the interface, with the rest of the film rigid, and the same atoms of each slab alone. The values are those of the pair with the highest work of separation less the cost of its two cuts, which is the potential's less what the bare slabs gain in DFT. Band edges are the unstrained bulk crystals' in HSE06, plus spin–orbit shifts from r²SCAN in VASP where an element is as heavy as Cu (in a magnet, only with Se, Br, Te or I). They are lined up by the atoms' potentials in each slab's middle, and followed to the interface along any field there. Where a metal's carriers enter r²SCAN's own bands, they are read just behind the relaxed atoms. The crystals were relaxed once beforehand in VASP's r²SCAN+rVV10, and PET-MAD ranked their faces.", "check_against_measurements": {"summary": "The valence offsets were compared with published measurements on 103 pairs, whatever face was measured, and the conduction offsets on 40, many of them derived from measured gaps. They were 0.91 and 0.93 eV off (root mean square). Half of the valence offsets were within 0.38 eV, but 19 missed by over 1 eV, and the worst by 3.9 eV. Sorted afterwards, those with a face that is said to be made neutral by a partly filled plane, or with a warning of a field, did no better than predicting no change, and those with a gap of over 6 eV were about 1.2 eV off. The work and the dipole are unchecked. About a fifth of the library was added after this comparison: most of its magnets, ordered alloys and semimetals, every crystal of over 24 atoms, and those with Pr, Nd or a noble gas.", "properties": {"valence offset": {"bar": "missed, with a mean error in a change of 0.92 eV, against a bar of 0.35 and 1.76 for predicting no change", "least_change_taken_as_resolved": "0.95 eV"}, "conduction offset": {"bar": "missed, with a mean error in a change of 0.70 eV, against a bar of 0.35 and 1.42 for predicting no change", "least_change_taken_as_resolved": "0.95 eV"}}}, "no_result": "The band edges of bulk GeSb₄Te₇ couldn't be calculated, so no DFT was run on the interface. The electrons did not reach self-consistency.", "run_times": ["structure search with the learned potential PET-MAD and D3 (48 atoms): 160 s on 16 vCPUs (AMD EPYC).", "r²SCAN+rVV10 potentials and edges of a bulk crystal in our DFT code, 2 runs (4 to 12 atoms): 3 to 17 s each on 16 vCPUs (AMD EPYC).", "HSE06 band edges of a bulk crystal in our DFT code, 2 runs (4 to 12 atoms): 4 to 36 s each on 16 vCPUs (AMD EPYC).", "a step, with no result: 393 s on 16 vCPUs (AMD EPYC)."]}